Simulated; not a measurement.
{"material": "amorphous Al₄₆Si₄₅Sr₉ oxynitride with 8% N", "family": "silicate, aluminate and oxynitride glasses", "design": {"Al": 46, "Mg": 0, "Sr": 9, "La": 0, "Y": 0, "Sc": 0, "Ta": 0, "Ti": 0, "nitrogen": 8}, "nominal_atomic_percent": {"Al": 17.59, "Si": 17.21, "Sr": 3.44, "O": 56.82, "N": 4.94}, "method": "One small cell of this glass, which a learned potential quenched from the melt. r²SCAN in the DFT code relaxed the atoms without spin, in a cell whose volume the potential had set, and HSE06 was run on the result. A gap lies between a cell's highest filled and lowest empty levels at Γ, so tail and defect states count. The formation energy is from the elements' crystals and O₂ and N₂ molecules, with no correction. The quench is many orders of magnitude faster than any real melt's, and the glass has no hydrogen or pores, so a deposited film may be denser or lighter. This composition may crystallise, unmix or lose nitrogen when it is really melted.", "check_against_measurements": "None of these values has been checked against measurements.", "atoms_in_the_cell": {"Al": 14, "N": 4, "O": 45, "Si": 14, "Sr": 2}, "shows_crystalline_order": false, "formation_energy_ev_per_atom": -2.868, "r2scan_gap_ev": 4.083, "hse06_gap_ev": 5.062, "relaxation": {"converged": true, "steps": 6, "energy_change_ev": -0.066, "largest_force_left_ev_per_angstrom": 0.062}, "structure_from_the_learned_potential": {"cubic_cell_side_angstrom": 10.139, "positions_angstrom": {"Al": [[8.146, 5.899, 9.464], [6.931, 0.405, 2.146], [6.454, 8.255, 9.893], [5.143, 2.762, 2.486], [8.961, 0.509, 4.639], [1.233, 2.917, 5.263], [7.412, 3.504, 1.354], [7.446, 0.567, 7.429], [3.356, 8.133, 5.81], [2.234, 5.399, 6.555], [0.627, 8.238, 5.965], [4.576, 7.173, 3.504], [9.442, 5.323, 6.344], [3.848, 10.123, 3.15]], "N": [[4.608, 8.338, 9.547], [4.296, 6.833, 1.745], [9.558, 7.078, 6.637], [5.47, 0.838, 3.424]], "O": [[8.474, 0.403, 2.977], [5.975, 4.808, 5.985], [7.899, 2.159, 7.918], [4.585, 8.722, 6.827], [1.784, 5.151, 0.693], [7.707, 7.488, 8.733], [7.35, 0.646, 5.582], [4.71, 3.667, 3.924], [6.964, 9.119, 1.167], [1.608, 3.291, 3.583], [3.725, 8.649, 4.109], [1.923, 9.272, 6.711], [3.406, 9.429, 1.605], [1.176, 1.84, 1.211], [9.61, 2.287, 4.767], [9.967, 2.939, 9.373], [7.155, 2.724, 4.151], [6.233, 9.956, 8.449], [6.295, 6.719, 3.869], [3.627, 0.555, 8.138], [8.693, 3.856, 2.482], [7.755, 4.091, 9.902], [8.661, 4.844, 4.839], [4.393, 6.649, 5.281], [5.298, 2.225, 5.954], [9.579, 6.322, 0.239], [0.796, 4.419, 6.135], [6.918, 7.323, 6.337], [2.338, 5.578, 8.264], [2.361, 0.892, 3.362], [1.784, 1.721, 6.383], [8.605, 9.435, 7.274], [3.592, 2.579, 1.759], [10.096, 9.335, 4.75], [1.97, 7.72, 0.317], [6.618, 6.398, 0.379], [8.668, 4.814, 7.887], [4.32, 4.963, 9.898], [5.906, 4.396, 1.765], [2.446, 3.131, 9.347], [3.35, 4.137, 6.102], [1.213, 0.823, 8.821], [1.975, 7.0, 5.776], [6.576, 2.006, 1.433], [0.579, 7.069, 2.386]], "Si": [[8.598, 3.353, 8.672], [0.939, 6.536, 0.903], [2.137, 0.597, 7.462], [4.667, 9.44, 8.245], [6.202, 1.54, 4.788], [2.732, 4.728, 9.556], [1.205, 2.175, 9.732], [4.772, 3.746, 5.508], [5.219, 5.65, 0.921], [2.2, 2.284, 2.488], [6.008, 6.345, 5.459], [8.215, 7.869, 7.198], [3.566, 8.08, 0.72], [8.606, 3.432, 4.058]], "Sr": [[0.724, 9.521, 2.28], [8.426, 6.506, 2.747]]}}, "structure_relaxed_by_dft": {"cubic_cell_side_angstrom": 10.139, "positions_angstrom": {"Al": [[8.149, 5.9, 9.477], [6.935, 0.391, 2.142], [6.443, 8.255, 9.9], [5.139, 2.758, 2.469], [8.979, 0.499, 4.629], [1.26, 2.928, 5.267], [7.409, 3.506, 1.358], [7.435, 0.568, 7.422], [3.363, 8.136, 5.823], [2.264, 5.403, 6.539], [0.63, 8.249, 5.999], [4.568, 7.167, 3.522], [9.445, 5.316, 6.343], [3.832, 10.117, 3.145]], "N": [[4.61, 8.346, 9.548], [4.304, 6.847, 1.751], [9.541, 7.078, 6.618], [5.466, 0.821, 3.408]], "O": [[8.477, 0.375, 2.976], [5.953, 4.778, 5.967], [7.936, 2.15, 7.917], [4.599, 8.751, 6.816], [1.797, 5.171, 0.671], [7.698, 7.482, 8.731], [7.353, 0.635, 5.574], [4.672, 3.652, 3.902], [6.982, 9.116, 1.153], [1.631, 3.314, 3.588], [3.721, 8.648, 4.113], [1.917, 9.268, 6.767], [3.393, 9.424, 1.602], [1.174, 1.879, 1.219], [9.605, 2.281, 4.757], [9.978, 2.968, 9.387], [7.13, 2.722, 4.142], [6.227, 9.964, 8.449], [6.28, 6.695, 3.882], [3.624, 0.566, 8.144], [8.686, 3.857, 2.491], [7.76, 4.092, 9.904], [8.645, 4.825, 4.852], [4.368, 6.627, 5.302], [5.28, 2.198, 5.931], [9.584, 6.318, 0.244], [0.803, 4.43, 6.149], [6.898, 7.293, 6.344], [2.392, 5.614, 8.245], [2.355, 0.9, 3.363], [1.771, 1.712, 6.386], [8.586, 9.422, 7.269], [3.595, 2.564, 1.735], [10.122, 9.341, 4.766], [1.968, 7.725, 0.314], [6.631, 6.399, 0.399], [8.677, 4.809, 7.891], [4.329, 4.985, 9.906], [5.908, 4.401, 1.774], [2.446, 3.163, 9.317], [3.327, 4.096, 6.077], [1.215, 0.845, 8.847], [1.967, 7.014, 5.772], [6.586, 2.004, 1.437], [0.583, 7.066, 2.383]], "Si": [[8.605, 3.357, 8.677], [0.944, 6.541, 0.904], [2.13, 0.607, 7.484], [4.665, 9.455, 8.247], [6.199, 1.517, 4.774], [2.748, 4.751, 9.54], [1.222, 2.206, 9.743], [4.759, 3.718, 5.485], [5.226, 5.658, 0.937], [2.211, 2.292, 2.492], [5.981, 6.32, 5.464], [8.196, 7.857, 7.191], [3.561, 8.08, 0.716], [8.585, 3.418, 4.064]], "Sr": [[0.739, 9.52, 2.232], [8.448, 6.521, 2.772]]}}, "run_times": ["a learned potential's quench at 7 K/ps in LAMMPS, 4 melts to a run, 4 runs (398 to 400 atoms): 2,632 to 2,789 s each on 4 vCPUs (Intel Xeon).", "a learned potential's quench of 6 small cells in LAMMPS (81 atoms): 232 s on 4 vCPUs (AMD EPYC).", "r²SCAN relaxation, 6 runs (78 to 81 atoms): 20 to 36 s each on 16 vCPUs (AMD EPYC, Intel Xeon).", "r²SCAN single point, 6 runs (78 to 81 atoms): 5 to 8 s each on 16 vCPUs (AMD EPYC, Intel Xeon).", "HSE06 single point, 6 runs (78 to 81 atoms): 13 to 31 s each on 16 vCPUs (AMD EPYC, Intel Xeon)."]}